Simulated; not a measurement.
{"film": "amorphous InGaZnO₄ (cooled at 3 K/ps)", "defect": "one H in an oxygen vacancy", "series": "Single H atoms in oxygen vacancies in amorphous InGaZnO₄ (cooled at 3 K/ps), from site to site", "method": "Plane-wave PAW DFT in our DFT code, at the one k-point (¼, ¼, ¼) and at the film's own fixed lattice. r²SCAN found the structures, with the middle of a smooth cutoff at 330 eV in the searches and then at 540 eV. HSE06, DD-PBE0 and HISS are single points at those structures, at 510 eV. DD-PBE0 has 1/ε∞ = 0.275 of exact exchange, by the film's calculated ε∞, and HISS is a double range-separated hybrid. An even number of electrons was relaxed without spin, and then tested for a lower magnetic state in r²SCAN, but in the hybrids only at saddles with a narrow gap. \"HSE06, relaxed\" is no single point, but has each structure converged again in HSE06. At each charge DFT relaxed starting structures about the site, and for a full shell that stayed there a learned potential proposed more. The lowest form at the site was taken, which needn't be the lowest in the cell. Where hops were searched, it then settled, step by step, into any lower minimum that it reaches with its electrons kept, either over less than 0.2 eV or, if that minimum is no hop away, by a way no higher than its lowest hop. Values are for the settled form unless they say otherwise. Only forms with the H on metal were searched, and a hydroxyl beside trapped electrons may lie lower. Further electrons count as the defect's if a metal within 4.2 Å of the H has a good share of them, so their trap may be a new bond beside it. Some starts at −1 moved metals or an O by 1 to 3 Å to make room for one, and how fast such a form arises is unknown. The learned potential followed up only the first round of those starts, and only where that gave a new or lower form. A hop moves an O or H by over 1.5 Å to another site, or changes what an H is bonded to. It keeps any trapped electrons at every minimum and saddle on its way, and in r²SCAN has a barrier back of at least 0.15 eV. Its barrier is r²SCAN's highest saddle over the start, with no zero-point energy or correction for images. Where it has several, those within 0.1 eV of that one were tested too, and some lower ones, as where its prefactor is large. Its rate adds the waiting time over any of them that lengthens the wait by a quarter or more in some method. An untested one may still be the slowest. A rate is along that one way, and counts no time in any minimum but the start. A hop's end may fall further. A single hop may be undone, so these aren't the activation energies of diffusion. Climbing-image nudged elastic bands (NEBs) ran towards the likeliest neighbouring minima. A saddle was sought at each hump, and any that converged was relaxed down both sides, until saddles, or NEBs with no hump, joined the two ends, or a few rounds had run. The lowest hops found are given, with each sort of end in turn. Rates are from harmonic transition-state theory with quantum modes and no thermal expansion, times Skodje and Truhlar's tunnelling factor for a parabolic barrier. A prefactor is one saddle's rate divided by exp(−barrier/kT), so it includes the zero-point energy, which the barrier leaves out. Every method's rate has r²SCAN's prefactor, in which any other mode within 15 cm⁻¹ of zero counts as 15. The modes are the whole cell's, at the lower cutoff. Structures and charges are r²SCAN's. In, Ga and Zn count as bonded to O within 2.65, 2.35 and 2.5 Å, and to H within 2.45, 2.2 and 2.25. A bond to O is broken or made if it passes that by 0.15 Å on both sides. Coordinates are in Å from the O, the vacant site, the H or the middle of two H.", "film's_making": "The film is modelled by 8 cubic, periodic and stoichiometric cells of 168 atoms, with no surface and no hydrogen of their own. A learned potential cooled each from a melt, at 3 K/ps from 1,900 to 700 K, at no pressure. r²SCAN relaxed the cells to zero pressure, though a cube keeps a shear stress of about 1 GPa, and aged them: it put a vacancy (neutral, and +2) or a proton at each O, or a hydride beside each metal atom, relaxed, undid that and relaxed again, and kept any form that was over 0.04 eV lower with no O–O or metal–metal bond. A wider search can still find lower ones. A sputtered or ALD film isn't made so, and its structure may differ.", "known_errors": "At 34 sites r²SCAN's search was repeated with twice the effort and another seed. Of their 50 lowest barriers, 37 stayed within 0.05 eV. The rest moved by a median of 24%, and three several-fold, mostly as the defect began in another form. At the full cutoff and with opposite finite differences, 12 hops' r²SCAN prefactors moved by 0.08 of a decade (root mean square; 20%), but the harmonic approximation itself wasn't tested. Converged again in cells eight times as large, in r²SCAN at the lower cutoff, 61 barriers moved by 0.10 eV (root mean square; 12% of their mean), and most where the defect rearranges the film widely. Nine more had saddles whose filled level lay over r²SCAN's conduction edge or within 0.3 eV of it, and at least four of those ionised. Even with their electrons kept at the defect, the nine fell by 25% on average (17% in HSE06 at those structures), and two by over 75%. At the same structures, 31 r²SCAN barriers differed in VASP by 0.05 eV (root mean square; 6%). Against the RPA at the same structures, 36 barriers of defects with H were on average 12% lower in r²SCAN, and 7 to 8% in HSE06 and DD-PBE0, while HISS's scattered by 12%. For 24 of bare vacancies, the root mean square difference was 5% in HSE06 and DD-PBE0, 10% in r²SCAN and 14% in HISS.", "lab_check": "We found no measured barrier or rate that is known to be this defect's, so these values are unchecked. Models of films' anneals and transistors' drift that were built on like calculations have missed their tests against measurements.", "cell": {"atoms": "In24 Ga24 Zn24 O96", "side_Å": 12.85, "film's_density_g/cm³": 5.88}, "site": "cell 3, site 111 (InGaZn2), an O that was chosen at random, apart from its cell's others", "charges": [{"charge": "+1", "start": {"vacant_O_site_in_the_perfect_film": {"its_metals_(and_how_many_O_each_has)": "Ga at 1.90 Å (5 O), Zn at 1.92 Å (4 O), Zn at 2.01 Å (4 O), In at 2.30 Å (6 O)", "Bader_charge_e": -1.31, "electron's_potential_energy_over_the_mean_at_O_eV": -0.24}, "hydrogen_is": "H on metal", "hydrogen": [{"nearest_O_Å": 2.523, "its_metals": "Ga at 1.71 Å (4 O), Zn at 1.82 Å (4 O), Zn at 1.89 Å (4 O)", "Bader_charge_e": -0.49}]}, "search": "56 relaxations at neighbouring places, 44 NEBs and 48 saddles", "hops": [{"hop": "from H on metal to a hydroxyl", "saddles_on_the_way": 3, "H_moves_Å": [4.19], "film's_change": {"furthest_move": "O by 1.12 Å", "move_over_0.5_Å": "12 O, 1 In, 4 Zn and 1 Ga", "bonds_broken": "5 In–O, 2 Ga–O and 8 Zn–O", "bonds_made": "3 In–O, 2 Ga–O and 6 Zn–O"}, "saddle": {"its_unstable_mode_moves_most": "H", "hydrogen": [{"nearest_O_Å": 1.394, "next_O_Å": 2.58, "between_those_O_Å": 2.91, "nearest_O's_metals": "Zn at 1.91 Å (4 O), Ga at 1.99 Å (5 O), In at 2.27 Å (4 O)", "its_metals": "Zn at 1.72 Å (3 O), In at 2.02 Å (4 O), Zn at 2.23 Å (4 O)", "Bader_charge_e": -0.01}], "atoms_within_3.5_Å_of_the_moving_H_xyz": "H 0.00 0.00 0.00; O -0.44 -0.03 1.32; Zn 1.35 -0.52 -0.92; In -1.33 -1.51 -0.15; Zn 0.15 1.78 1.33; Ga 0.85 -1.37 2.00; O 2.23 -1.05 0.76; O -2.63 0.83 -0.82; O 0.15 -2.83 0.80; O 2.00 2.11 0.66; Zn -0.27 -1.13 -2.99; O -1.18 3.03 0.50; O 1.60 -2.06 -2.17; O 2.87 0.43 -1.76; O -1.56 -2.23 -2.11; Ga 2.55 2.10 -1.10", "imaginary_wavenumber_cm⁻¹": 1216}, "end": {"hydrogen_is": "a hydroxyl", "hydrogen": [{"nearest_O_Å": 0.966, "next_O_Å": 2.52, "between_those_O_Å": 2.74, "nearest_O's_metals": "Zn at 1.92 Å (4 O), Ga at 2.04 Å (5 O)", "Bader_charge_e": 0.58}], "trapped_electrons": {"of_the_highest_filled_level": "Zn with 3 O has 19% (and gains 0.52 e), Zn with 3 O has 13% (and gains 0.30 e), In with 4 O has 10% (and gains 0.38 e)", "closest_of_those_metals": "Zn–Zn at 2.49 Å, against 3.14 in the perfect film"}}, "end_over_the_start_eV": {"r²SCAN": -0.24, "HSE06": -0.32, "DD-PBE0": -0.32, "HISS": -0.36, "HSE06, relaxed": -0.34}, "barrier_eV": {"r²SCAN": 1.47, "HSE06": 1.55, "DD-PBE0": 1.6, "HISS": 1.83, "HSE06, relaxed": 1.54}, "barrier's_range_across_methods": {"eV": 0.36, "percent_of_their_mean": 22}, "zero-point_change_eV": -0.08, "rates": {"100 °C": {"prefactor_THz": 1800.0, "log10_of_the_rate_per_second": {"r²SCAN": -4.6, "HSE06": -5.6, "DD-PBE0": -6.4, "HISS": -9.5, "HSE06, relaxed": -5.5}, "range_in_decades": 4.9, "H's_rate_over_D's": 3.5}, "250 °C": {"prefactor_THz": 650.0, "log10_of_the_rate_per_second": {"r²SCAN": 0.6, "HSE06": -0.1, "DD-PBE0": -0.6, "HISS": -2.8, "HSE06, relaxed": 0.0}, "range_in_decades": 3.5, "H's_rate_over_D's": 2.1}, "400 °C": {"prefactor_THz": 440.0, "log10_of_the_rate_per_second": {"r²SCAN": 3.6, "HSE06": 3.1, "DD-PBE0": 2.6, "HISS": 0.9, "HSE06, relaxed": 3.1}, "range_in_decades": 2.7, "H's_rate_over_D's": 1.8}}}, {"hop": "H moves among the metals", "saddles_on_the_way": 1, "H_moves_Å": [2.64], "film's_change": {"furthest_move": "Zn by 1.73 Å", "move_over_0.5_Å": "4 Zn, 7 O and 1 Ga", "bonds_broken": "1 In–O and 5 Zn–O", "bonds_made": "1 Ga–O and 4 Zn–O"}, "saddle": {"its_unstable_mode_moves_most": "H", "hydrogen": [{"nearest_O_Å": 2.253, "its_metals": "Zn at 1.59 Å (3 O), Ga at 1.81 Å (4 O)", "Bader_charge_e": -0.46}], "atoms_within_3.5_Å_of_the_moving_H_xyz": "H 0.00 0.00 0.00; Zn 0.02 -1.47 0.59; Ga 0.99 1.51 -0.11; O -0.74 2.07 -0.50; O 1.94 0.40 -1.26; O 0.42 1.60 1.75; Zn -1.54 1.19 1.43; O -0.04 -2.23 -1.17; O -1.75 -0.74 1.74; Ga -1.66 1.38 -1.93; Zn -1.82 -1.62 -1.77; O 0.78 -1.85 2.30; In 2.12 -1.65 -1.46; In 1.57 0.20 2.95; O -2.86 0.00 -1.89", "imaginary_wavenumber_cm⁻¹": 98}, "end": {"hydrogen_is": "H on metal", "hydrogen": [{"nearest_O_Å": 2.33, "its_metals": "Zn at 1.72 Å (3 O), Ga at 1.72 Å (4 O), In at 2.43 Å (6 O)", "Bader_charge_e": -0.49}]}, "end_over_the_start_eV": {"r²SCAN": 1.26, "HSE06": 1.3, "DD-PBE0": 1.32, "HISS": 1.39, "HSE06, relaxed": 1.3}, "barrier_eV": {"r²SCAN": 1.49, "HSE06": 1.5, "DD-PBE0": 1.51, "HISS": 1.56, "HSE06, relaxed": 1.5}, "barrier's_range_across_methods": {"eV": 0.06, "percent_of_their_mean": 4}, "zero-point_change_eV": 0.0, "rates": {"100 °C": {"prefactor_THz": 4.2, "log10_of_the_rate_per_second": {"r²SCAN": -7.5, "HSE06": -7.7, "DD-PBE0": -7.8, "HISS": -8.4, "HSE06, relaxed": -7.7}, "range_in_decades": 0.9, "H's_rate_over_D's": 0.9}, "250 °C": {"prefactor_THz": 4.7, "log10_of_the_rate_per_second": {"r²SCAN": -1.7, "HSE06": -1.8, "DD-PBE0": -1.9, "HISS": -2.3, "HSE06, relaxed": -1.8}, "range_in_decades": 0.6, "H's_rate_over_D's": 1.0}, "400 °C": {"prefactor_THz": 5.0, "log10_of_the_rate_per_second": {"r²SCAN": 1.5, "HSE06": 1.5, "DD-PBE0": 1.4, "HISS": 1.0, "HSE06, relaxed": 1.5}, "range_in_decades": 0.5, "H's_rate_over_D's": 1.0}}}, {"hop": "from H on metal to a hydroxyl", "saddles_on_the_way": 1, "H_moves_Å": [3.48], "film's_change": {"furthest_move": "O by 0.84 Å", "move_over_0.5_Å": "2 O and 2 Zn", "bonds_broken": "3 In–O and 2 Zn–O", "bonds_made": "2 Zn–O"}, "saddle": {"its_unstable_mode_moves_most": "H", "hydrogen": [{"nearest_O_Å": 1.353, "next_O_Å": 2.44, "between_those_O_Å": 2.71, "nearest_O's_metals": "Ga at 1.87 Å (4 O), In at 2.10 Å (5 O), Zn at 2.14 Å (5 O)", "its_metals": "Ga at 1.87 Å (4 O), Zn at 1.95 Å (5 O), Zn at 2.12 Å (4 O)", "Bader_charge_e": -0.01}], "atoms_within_3.5_Å_of_the_moving_H_xyz": "H 0.00 0.00 0.00; O 1.30 0.11 0.34; Ga -1.29 1.23 -0.58; Zn 0.00 -0.77 1.79; Zn -1.59 -1.31 -0.52; O 0.24 -2.38 0.47; O -0.33 0.83 -2.28; Ga 1.20 1.77 1.19; O -0.09 2.54 0.22; In 2.29 -1.69 -0.10; Zn 0.37 -0.94 -2.90; O 0.54 1.21 2.80; O -2.84 0.18 -1.42; O -1.24 -2.26 -2.23; O 1.78 -2.08 -2.07", "imaginary_wavenumber_cm⁻¹": 1370}, "end": {"hydrogen_is": "a hydroxyl", "hydrogen": [{"nearest_O_Å": 0.992, "next_O_Å": 1.87, "between_those_O_Å": 2.81, "nearest_O's_metals": "Ga at 1.97 Å (4 O), In at 2.20 Å (5 O), In at 2.34 Å (5 O)", "Bader_charge_e": 0.62}], "trapped_electrons": {"of_the_highest_filled_level": "Ga with 4 O has 16% (and gains 0.63 e), Zn with 4 O has 15% (and gains 0.40 e), Zn with 4 O has 8% (and gains 0.15 e)", "closest_of_those_metals": "Ga–Zn at 2.56 Å, against 2.73 in the perfect film"}}, "end_over_the_start_eV": {"r²SCAN": 0.1, "HSE06": 0.11, "DD-PBE0": 0.16, "HISS": 0.39, "HSE06, relaxed": 0.11}, "barrier_eV": {"r²SCAN": 1.56, "HSE06": 1.52, "DD-PBE0": 1.55, "HISS": 1.7, "HSE06, relaxed": 1.51}, "barrier's_range_across_methods": {"eV": 0.19, "percent_of_their_mean": 12}, "zero-point_change_eV": -0.07, "rates": {"100 °C": {"prefactor_THz": 14000.0, "log10_of_the_rate_per_second": {"r²SCAN": -4.9, "HSE06": -4.4, "DD-PBE0": -4.9, "HISS": -6.8, "HSE06, relaxed": -4.3}, "range_in_decades": 2.6, "H's_rate_over_D's": 4.8}, "250 °C": {"prefactor_THz": 3800.0, "log10_of_the_rate_per_second": {"r²SCAN": 0.6, "HSE06": 0.9, "DD-PBE0": 0.6, "HISS": -0.8, "HSE06, relaxed": 1.0}, "range_in_decades": 1.8, "H's_rate_over_D's": 2.3}, "400 °C": {"prefactor_THz": 2500.0, "log10_of_the_rate_per_second": {"r²SCAN": 3.7, "HSE06": 4.0, "DD-PBE0": 3.8, "HISS": 2.7, "HSE06, relaxed": 4.1}, "range_in_decades": 1.4, "H's_rate_over_D's": 1.8}}, "notes": ["Its prefactor is unusually large, as the modes are much softer at the saddle. The harmonic rate may be too high."]}]}], "note_on_the_runs": "A run of rough relaxations has up to four, with the time of all and the steps of the longest.", "run_times": ["rough r²SCAN relaxations of a search, in our DFT code, 18 runs (168 atoms): 290 to 586 s each on 8 vCPUs (AMD EPYC).", "rough r²SCAN bands, with their saddles and descents, in our DFT code, 44 runs (168 atoms): 87 to 1,832 s each on 8 vCPUs (AMD EPYC, Intel Xeon).", "r²SCAN saddle search and single point, in our DFT code, 3 runs (168 atoms): 286 to 370 s each on 8 vCPUs (AMD EPYC).", "single points in HSE06, DD-PBE0, HISS, with the search for lower states, in our DFT code, 6 runs (168 atoms): 41 to 53 s each on one H200.", "HSE06 saddle search and single point, in our DFT code, 3 runs (168 atoms): 25 to 35 s each on one H200.", "r²SCAN relaxation and single point, in our DFT code, 3 runs (168 atoms): 216 to 233 s each on 8 vCPUs (AMD EPYC).", "HSE06 relaxation and single point, in our DFT code, 3 runs (168 atoms): 25 to 43 s each on one H200.", "the whole cell's rough r²SCAN force constants, by finite differences, in our DFT code, 4 runs (168 atoms): 167 to 201 s each on one H200."]}